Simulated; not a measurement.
{"reaction": "Hf(N(CH3)2)3Cp + Si(NH2)4 → Hf(N(CH3)2)2(NH2)Cp + Si(NH2)3(N(CH3)2)", "site": "Si(NH2)4 stands for an amino group. The surface is silicon nitride.", "what": "Exchange. It breaks Hf–N and Si–N, and makes Hf–N and Si–N.", "abbreviations": {"Cp": "cyclopentadienyl, C5H5"}, "about": "In area-selective deposition, unwanted growth often starts at a few sites or flaws of the surface that should stay bare. This is one first reaction at such a site, of a precursor, a fragment of one, an inhibitor, a co-reactant or a by-product. The second reactant is a small molecule that stands for one site of a surface, and its other groups only cap the bonds that would go on into the solid. It's free in the gas, so it lacks the solid's stiffness, crowding and neighbouring sites, and a cap that bends round and binds can set a value or a trend. Each molecule is taken as a monomer, though some dimerise, as many of Al's do. The entropies and rates are those of two free molecules, so they don't give a chance of sticking to a surface. The reaction was listed by rule, so the same pair may react faster in another way, and its molecules may never have been made. A complex may be held by a cap, and needn't be the lowest. Formulas show which atoms were joined at the start, and no multiple bonds.", "method": {"program": "PySCF 2.15.1, in Gaussian basis sets with density fitting. Elements beyond Kr have scalar-relativistic core potentials, and lighter ones no relativity.", "search": "The learned potential OrbMol-v2 searched each molecule's shapes, conformers and spins. It sought the path from random guesses with the bonds half made, and by drawing the free molecules together, and followed each saddle down on both sides. Isomers of one complex are taken to interconvert freely.", "structures": "The lowest few forms of each molecule and the lowest path's saddles were relaxed in ωB97X-D3(BJ), in def2-TZVP with def2-SVP on C and H. So were that path's intermediates, and the reactants' complex and the deepest one where the potential binds them by over 34 kJ/mol, in one whole spin. That functional also gave the harmonic vibrations (by finite differences), the dipoles, the Mayer bond orders and the Hirshfeld charges, whose free atoms are spherical, spin-restricted Hartree–Fock ones.", "energies": "Single points on those structures in def2-TZVPD, with no counterpoise correction. ωB97M-V is the main method, and each molecule has the spin that is lowest in it. Open shells are unrestricted, and so is a singlet saddle, pair's complex or molecule with a partly filled d shell, where ωB97X-D3(BJ) finds that lower. Those states were tested for stability only in that functional, from which the others start. The d⁰ molecules of Cr, Ru and Os were tested too, unless a doubt says otherwise, but are taken as open shells only where all four functionals prefer that by 8 kJ/mol or more, since exact exchange favours it. Other singlet molecules are restricted and untested. r²SCAN has no exact exchange, and usually puts barriers too low. Spin–orbit coupling is left out, but for the levels of free O, OH and halogen atoms, which are from separate first-order PBE0 runs in our DFT code.", "thermal_terms": "Ideal gases at 1 bar, of rigid rotors with unscaled harmonic vibrations, each in one conformer. The entropy of modes under about 100 cm⁻¹ is damped by Grimme's formula. All the methods share these terms."}, "known_errors": ["Against measurements on small molecules, ωB97M-V missed three of our five marks. Its reaction enthalpies are off by 7 kJ/mol on average (8%) in 27 cases with no transition metal, which passed, and by 20 (24%) in 14 with one, which missed. Its 16 rates of abstraction are off threefold on average, which passed. Its 12 other rates are off twentyfold, and their changes between like cases by 106%, which missed. The worst are its only two of transition metals: Ti(NMe2)4 with NH3 is ten million times too slow, for no known reason, and Fe(CO)4 with H2, which changes spin, 20,000 times too fast. Its 20 activation energies are off by 7 kJ/mol (42%), which missed. In that order CCSD(T), which lacks that Ti case, is off by 6%, 16%, elevenfold, eightfold and 21%. Four more cases have no calculated rate. Nearly all the rates are of silanes and germanes, and none is of Mo, W, Ru, Rh or Ir, nor of an exchange between centres, a silylation, an addition to an oxo or a transfer of O.", "In 47 random cases with a rate, most of them small, a separate search from other random starts gave one over ten times higher in 1 (2%), by 300,000 times, and over ten times lower in 2.", "DFT refines only the potential's lowest saddle for a stage, unless that fails. ", "No site's model was checked against a measurement on a surface. So a small difference between two sites may be chance."], "molecules": {"Hf(N(CH3)2)3Cp": {"spin": "singlet", "reacting_bonds": ["Hf–N 2.05 Å, order 1.04"], "charges_e": ["Hf +0.63"], "dipole_D": 0.23, "symmetry_number": 1}, "Si(NH2)4": {"spin": "singlet", "reacting_bonds": ["Si–N 1.72 Å, order 1.18"], "charges_e": ["Si +0.46"], "dipole_D": 0.01, "symmetry_number": 4}, "Hf(N(CH3)2)2(NH2)Cp": {"spin": "singlet", "reacting_bonds": ["Hf–N 2.07 Å, order 1.12"], "charges_e": ["Hf +0.62"], "dipole_D": 0.23, "symmetry_number": 1}, "Si(NH2)3(N(CH3)2)": {"spin": "singlet", "reacting_bonds": ["Si–N 1.72 Å, order 1.11"], "charges_e": ["Si +0.47"], "dipole_D": 0.53, "symmetry_number": 1}}, "reaction_enthalpy_at_298_K_kJ_mol": {"ωB97M-V": 0.8, "PW6B95-D3(BJ)": 3.8, "PBE0-D3(BJ)": 2.6, "r²SCAN-D4": 3.0, "range": "3.0 kJ/mol, of values near zero", "signs": "too near zero to tell"}, "of_which_zero_point_kJ_mol": -0.8, "reaction_entropy_at_298_K_J_mol_K": 16.0, "ωB97M-V_reaction_free_energy_at_1_bar_kJ_mol": {"100 °C": -5.2, "200 °C": -7.1, "300 °C": -9.0, "400 °C": -10.9}, "paths": [{"whole_spin": "singlet", "tries": 296, "path": "The lowest found, which DFT didn't confirm whole, so it has no rate. A lower one may exist.", "stages": [{"saddle_between": "the reactants' complex and an intermediate with both the old and the new bonds, by descents in DFT", "imaginary_mode_cm-1": "64i", "enthalpy_over_the_free_reactants_at_298_K_kJ_mol": {"ωB97M-V": -12.3, "PW6B95-D3(BJ)": -14.8, "PBE0-D3(BJ)": 0.0, "r²SCAN-D4": 0.9, "range": "15.7 kJ/mol, of values near zero", "signs": "too near zero to tell"}, "of_which_zero_point_kJ_mol": 10.9, "entropy_at_298_K_J_mol_K": -229.3, "parting": ["Hf–N 2.15 Å, order 0.85", "Si–N 1.76 Å, order 1.02"], "forming": ["Hf–N 2.47 Å, order 0.40", "Si–N 3.23 Å, order 0.00"], "other_bonds_between_the_two": ["Hf–N 3.04 Å, order 0.17"], "charge_on_the_first_reactants_atoms_e": -0.22, "structure_Å": "Hf 0.00 0.00 0.00; C 2.99 -1.09 0.18; H 3.28 -2.00 0.76; H 2.69 -1.41 -0.83; H 3.93 -0.51 0.07; N 1.94 -0.33 0.83; C 2.41 0.08 2.13; H 1.66 0.69 2.66; H 3.34 0.69 2.08; H 2.65 -0.79 2.79; C 2.12 0.92 -2.11; H 2.72 0.94 -1.19; H 2.73 0.43 -2.90; H 1.99 1.97 -2.43; N 0.85 0.26 -1.90; C 0.03 0.46 -3.08; H 0.42 -0.08 -3.97; H -1.00 0.12 -2.91; H -0.02 1.53 -3.36; C -3.04 -0.94 -0.68; H -3.60 -1.90 -0.59; H -3.49 -0.42 -1.56; H -3.28 -0.35 0.21; N -1.61 -1.15 -0.84; C -1.40 -2.10 -1.91; H -1.97 -1.84 -2.82; H -1.73 -3.13 -1.63; H -0.34 -2.14 -2.20; C -0.33 2.47 -0.41; H 0.07 2.85 -1.34; C 0.37 2.38 0.82; H 1.41 2.67 0.99; C -0.50 1.81 1.78; H -0.28 1.63 2.83; C -1.74 1.54 1.14; H -2.62 1.11 1.62; C -1.63 1.94 -0.21; H -2.40 1.85 -0.98; N 0.61 -2.98 0.18; H 0.30 -3.48 -0.64; H 1.61 -2.94 0.25; Si -0.39 -2.94 1.56; N -0.60 -1.26 2.05; H -1.54 -1.05 2.36; H 0.06 -0.95 2.75; N -1.96 -3.54 1.29; H -2.54 -3.15 0.56; H -2.16 -4.51 1.47; N 0.43 -3.74 2.83; H 0.10 -3.72 3.79; H 1.03 -4.53 2.65"}, {"no_saddle_in_DFT": "The potential has one between an intermediate with both the old and the new bonds and the products' complex. Its run crashed, or ran out of time or memory."}], "lowest_complexes_found": [{"what": "an intermediate with both the old and the new bonds", "enthalpy_over_the_free_reactants_at_298_K_kJ_mol": {"ωB97M-V": -45.9, "PW6B95-D3(BJ)": -57.5, "PBE0-D3(BJ)": -34.9, "r²SCAN-D4": -29.5, "range": "28.0 kJ/mol, 67% of their mean size", "signs": "agree"}, "entropy_at_298_K_J_mol_K": -254.5, "parting": ["Hf–N 2.40 Å, order 0.43", "Si–N 1.81 Å, order 0.96"], "forming": ["Hf–N 2.41 Å, order 0.46", "Si–N 1.98 Å, order 0.72"], "other_bonds_between_the_two": ["Hf–N 2.40 Å, order 0.44"], "charge_on_the_first_reactants_atoms_e": -0.06}, {"what": "the reactants' complex", "enthalpy_over_the_free_reactants_at_298_K_kJ_mol": {"ωB97M-V": -29.4, "PW6B95-D3(BJ)": -29.1, "PBE0-D3(BJ)": -29.3, "r²SCAN-D4": -26.7, "range": "2.7 kJ/mol, 9% of their mean size", "signs": "agree"}, "entropy_at_298_K_J_mol_K": -175.0, "parting": ["Hf–N 2.06 Å, order 0.97", "Si–N 1.71 Å, order 1.22"], "forming": ["Hf–N 3.91 Å, order 0.07", "Si–N 4.44 Å, order 0.00"], "charge_on_the_first_reactants_atoms_e": 0.0}]}], "run_times": ["search over shapes, conformers and spins, with the learned potential OrbMol-v2, 2 runs (32 to 38 atoms): 199 to 230 s each on 16 vCPUs (AMD EPYC).", "ωB97X-D3(BJ) relaxations and vibrations, and single points in four functionals, in PySCF, 2 runs (32 to 38 atoms): 5,244 to 7,710 s each on 16 vCPUs (AMD EPYC).", "search over shapes, conformers and spins, with the learned potential OrbMol-v2, 2 runs (13 to 19 atoms): 44 to 67 s each on 4 vCPUs (AMD EPYC).", "ωB97X-D3(BJ) relaxations and vibrations, and single points in four functionals, in PySCF, 2 runs (13 to 19 atoms): 249 to 591 s each on 8 vCPUs (AMD EPYC).", "search for a reaction's path, with the learned potential OrbMol-v2 (51 atoms): 6,138 s on 16 vCPUs (AMD EPYC).", "a saddle search in PySCF, with no result as it passed its time limit, 2 runs: 60,004 s each on 32 vCPUs (AMD EPYC).", "ωB97X-D3(BJ) saddle search and vibrations, and single points in four functionals, in PySCF (51 atoms): 48,293 s on 60 vCPUs (Intel Xeon).", "a saddle search in PySCF, with no result as it passed its time limit: 60,004 s on 60 vCPUs (Intel Xeon).", "ωB97X-D3(BJ) relaxation of a complex, its vibrations, and single points in four functionals, in PySCF, 2 runs (51 atoms): 14,104 to 17,853 s each on 32 vCPUs (AMD EPYC).", "search for a reaction's path, with the learned potential OrbMol-v2 (51 atoms): 5,632 s on 32 vCPUs (AMD EPYC)."]}